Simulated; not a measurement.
{"material": "amorphous Sb₂₃Si₁₈Ge₁₂Te₂₆.₃Se₂₀.₇", "family": "chalcogenide glasses", "design": {"Ge": 12, "As": 0, "Sb": 23, "Si": 18, "Ga": 0, "chalcogens": {"Te": 56, "Se": 44}}, "nominal_atomic_percent": {"Sb": 23, "Si": 18, "Ge": 12, "Te": 26.32, "Se": 20.68}, "method": "One small cell of this glass, which a learned potential quenched from the melt. r²SCAN-D3 in the DFT code relaxed the atoms without spin, in a cell whose volume the potential had set, and HSE06 was run on the result. A gap lies between a cell's highest filled and lowest empty levels at Γ. The gap without tail states leaves about four orbitals per hundred atoms out of each band. The formation energy is from the elements' crystals, with no correction. The quench is many orders of magnitude faster than any real melt's, and the glass has no hydrogen or pores, so a deposited film may be denser or lighter. This composition may crystallise or unmix when it is really melted. In tests r²SCAN-D3 lowered the potential's resting cells by 20 to 75 meV/atom, so the potential's structures are approximate.", "check_against_measurements": "None of these values has been checked against measurements.", "atoms_in_the_cell": {"Ge": 9, "Sb": 18, "Se": 16, "Si": 14, "Te": 20}, "shows_crystalline_order": false, "formation_energy_ev_per_atom": -0.047, "r2scan_gap_ev": 0.378, "r2scan_gap_without_tail_states_ev": 1.208, "hse06_gap_ev": 0.648, "hse06_gap_without_tail_states_ev": 1.511, "relaxation": {"converged": true, "steps": 13, "energy_change_ev": -1.882, "largest_force_left_ev_per_angstrom": 0.052}, "structure_from_the_learned_potential": {"cubic_cell_side_angstrom": 13.554, "positions_angstrom": {"Ge": [[1.773, 8.339, 3.034], [5.746, 1.231, 6.142], [8.917, 9.545, 12.133], [8.558, 4.608, 7.916], [9.92, 12.843, 0.47], [10.422, 5.403, 2.329], [9.466, 13.514, 5.502], [9.342, 2.436, 4.54], [8.204, 6.902, 5.481]], "Sb": [[10.18, 8.987, 2.986], [3.273, 4.25, 5.143], [0.664, 4.766, 3.933], [0.351, 5.179, 10.583], [4.821, 11.525, 3.029], [10.439, 2.734, 2.017], [2.536, 11.729, 4.818], [10.772, 6.678, 4.642], [7.822, 9.514, 4.544], [11.821, 10.538, 4.792], [2.217, 10.518, 13.473], [11.574, 0.274, 7.884], [7.939, 3.644, 10.469], [12.101, 11.809, 9.968], [6.204, 1.724, 0.739], [4.702, 6.843, 12.769], [8.393, 3.488, 0.101], [11.834, 6.695, 0.431]], "Se": [[4.267, 6.662, 4.859], [10.333, 0.511, 11.876], [11.35, 2.416, 9.416], [7.319, 12.838, 13.337], [7.326, 9.491, 0.381], [2.447, 2.887, 12.936], [8.342, 6.974, 7.877], [8.765, 7.168, 11.667], [4.335, 12.382, 10.865], [7.449, 0.56, 7.841], [0.633, 12.96, 11.089], [3.015, 6.557, 8.422], [4.755, 8.732, 10.949], [13.287, 10.139, 8.263], [5.237, 10.962, 7.24], [3.426, 2.105, 8.97]], "Si": [[2.32, 12.229, 9.779], [4.15, 12.887, 6.524], [2.969, 7.685, 6.408], [7.064, 1.238, 9.98], [1.968, 10.189, 8.69], [3.217, 10.009, 6.7], [4.627, 2.526, 12.327], [2.727, 2.16, 1.563], [7.238, 7.281, 13.363], [8.287, 13.236, 11.299], [10.957, 4.099, 7.927], [4.767, 1.056, 10.517], [2.586, 0.183, 8.042], [2.758, 8.311, 9.916]], "Te": [[1.018, 6.191, 1.475], [0.567, 0.712, 6.658], [11.31, 12.994, 3.579], [5.323, 4.557, 10.876], [3.473, 13.194, 1.13], [4.481, 3.607, 2.65], [11.868, 4.41, 12.402], [7.09, 0.118, 4.09], [12.219, 6.188, 8.563], [4.086, 9.061, 1.508], [8.28, 11.021, 10.078], [11.661, 3.295, 5.648], [0.537, 2.144, 2.745], [9.463, 10.719, 6.506], [7.415, 4.048, 5.544], [11.116, 10.446, 13.147], [0.993, 7.822, 11.66], [0.36, 10.365, 2.041], [0.594, 7.775, 5.522], [7.718, 5.784, 1.84]]}}, "structure_relaxed_by_dft": {"cubic_cell_side_angstrom": 13.554, "positions_angstrom": {"Ge": [[1.752, 8.303, 3.168], [5.691, 1.247, 6.246], [8.982, 9.831, 12.309], [8.211, 4.447, 7.838], [10.143, 13.224, 0.467], [10.214, 5.58, 2.279], [9.344, 13.548, 5.421], [9.108, 2.516, 4.315], [8.39, 6.832, 5.584]], "Sb": [[10.053, 9.018, 2.989], [3.488, 4.326, 4.912], [0.703, 4.704, 4.02], [0.054, 5.012, 10.255], [5.147, 11.391, 3.304], [10.196, 2.946, 1.811], [2.69, 11.757, 4.828], [10.895, 6.736, 4.597], [7.595, 9.17, 4.486], [11.595, 10.575, 4.896], [2.381, 10.581, 0.245], [11.716, 0.221, 7.829], [8.153, 3.474, 10.463], [12.08, 11.858, 10.116], [6.451, 1.827, 0.84], [4.692, 6.839, 12.811], [8.194, 3.806, 13.536], [11.766, 6.788, 0.387]], "Se": [[4.396, 6.792, 4.815], [10.548, 0.525, 11.637], [11.189, 2.428, 9.191], [7.615, 12.958, 13.312], [7.02, 9.845, 0.162], [2.578, 2.603, 12.922], [8.128, 6.878, 7.942], [8.969, 7.388, 12.014], [4.37, 12.323, 10.926], [7.461, 0.315, 7.787], [0.679, 12.734, 11.336], [3.127, 6.464, 8.308], [4.648, 8.66, 10.948], [13.24, 10.104, 8.372], [5.291, 10.875, 7.411], [3.465, 2.049, 9.089]], "Si": [[2.317, 12.171, 9.859], [4.253, 12.838, 6.637], [2.976, 7.71, 6.371], [7.149, 1.121, 9.874], [1.935, 10.137, 8.711], [3.254, 10.029, 6.728], [4.826, 2.436, 12.37], [2.852, 2.002, 1.563], [7.168, 7.578, 13.45], [8.475, 13.252, 11.197], [10.64, 4.077, 7.671], [4.899, 0.993, 10.541], [2.621, 0.124, 8.135], [2.709, 8.161, 9.816]], "Te": [[0.916, 6.182, 1.598], [0.657, 0.838, 6.716], [11.169, 13.006, 3.534], [5.498, 4.482, 10.943], [3.915, 13.095, 1.172], [4.496, 3.835, 2.307], [11.926, 4.4, 12.493], [6.817, 0.039, 4.076], [11.718, 6.202, 8.563], [4.15, 8.803, 1.478], [8.442, 10.999, 10.027], [11.405, 3.341, 5.396], [0.81, 1.942, 2.897], [9.169, 10.607, 6.398], [7.33, 4.311, 5.236], [11.147, 10.67, 13.436], [0.926, 7.41, 11.443], [0.281, 10.291, 2.032], [0.569, 7.532, 5.604], [7.658, 6.491, 2.153]]}}, "run_times": ["a learned potential's quench at 0.5 K/ps in LAMMPS, 4 melts to a run, 4 runs (399 to 401 atoms): 5,082 to 7,469 s each on 4 vCPUs (AMD EPYC).", "a learned potential's quench of 6 small cells in LAMMPS (79 atoms): 197 s on 4 vCPUs (AMD EPYC).", "r²SCAN-D3 relaxation, 6 runs (77 to 80 atoms): 121 to 629 s each on 16 vCPUs (AMD EPYC, Intel Xeon).", "r²SCAN-D3 single point, 6 runs (77 to 80 atoms): 13 to 20 s each on 16 vCPUs (AMD EPYC, Intel Xeon).", "HSE06 single point, 6 runs (77 to 80 atoms): 25 to 80 s each on 16 vCPUs (AMD EPYC)."]}